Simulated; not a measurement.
{"formula": "LiRaYS3", "space_group": "Cmcm", "property": "phonon spectrum", "method": {"name": "harmonic phonons by finite displacements in r²SCAN", "program": "The DFT code for the forces and phonopy 4.13 for the interpolation, with our own scripts for the force constants and sums", "known_error": "In our tests of r²SCAN on insulators without moments, the highest optical frequency at Γ, without any longitudinal shift, was typically 1.3% from the measured one (91 crystals) and the entropy at 298 K 1.2% (62), with nine in ten within about 6 and 4%, but one soft polar mode was 30% too low."}, "notes": ["The force constants are from frozen waves at 6 distinct wavevectors, on a superlattice that is at least 8 Å across.", "The LO–TO splitting is from Born charges and ε∞ found by perturbation theory with r²SCAN.", "The optical frequencies at Γ are without the shift of the longitudinal modes.", "On a superlattice under 10 Å across the displacements may be off by 5% or more, since it has few of the long waves on which they rest.", "The sums over the modes are given whether or not the crystal survives to each temperature, and leave out anharmonicity and thermal expansion.", "An instability between the calculated wavevectors could be missed, as could a weak one to a uniform strain.", "The Debye temperature is that of a Debye spectrum with the same mean frequency, and can lie far from the usual one, which rests on the sound waves.", "The dispersion's lines are in the reciprocal axes of the conventional cell, and run from Γ up to the wave that doubles the primitive cell. A point with * is interpolated, which is least sure for the lowest branches, and can make a real mode imaginary. At ζ = 0 the longitudinal modes have their shift for that direction. On a superlattice under 10 Å across, a low mode with * can be off by half or more, as one was in our test of HfVGe.", "Wavevectors q are in the reciprocal axes of the conventional cell. After ≡ comes the shortest equivalent one.", "The vibrations are calculated without spin–orbit coupling, which can shift them with such heavy atoms.", "The remaining notes are on the crystal's structure and ground state.", "Nearly all the compounds of Ra from which the hull is built are copies of like elements' compounds, so a missing competing phase is likelier than usual.", "The gap in r²SCAN is typically 20 to 30% too narrow, by our tests."], "values": {"has_imaginary_modes": false, "highest_frequency_cm-1": 449, "optical_frequencies_at_gamma_cm-1": [52, 60, 62, 63, 78, 88, 102, 108, 154, 154, 162, 168, 173, 178, 183, 193, 198, 201, 205, 208, 219, 228, 238, 258, 266, 276, 313, 384, 392, 393, 401, 429, 444], "highest_longitudinal_frequency_at_gamma_cm-1": 449, "frequencies_at_zone_boundary_cm-1": {"q = (0, 0, 1/2)": [32, 32, 39, 39, 55, 55, 82, 82, 105, 105, 119, 119, 159, 159, 170, 170, 191, 191, 192, 192, 204, 204, 218, 218, 237, 237, 262, 262, 322, 322, 392, 392, 393, 393, 447, 447], "q = (1, 0, 0) ≡ (0, 1, 0)": [33, 44, 52, 54, 54, 60, 65, 80, 90, 96, 110, 139, 150, 154, 171, 173, 182, 188, 197, 197, 201, 206, 225, 226, 231, 248, 266, 270, 277, 312, 385, 393, 394, 420, 434, 437], "q = (1, 0, 1/2) ≡ (0, 1, 1/2)": [40, 40, 53, 53, 64, 64, 78, 78, 101, 101, 116, 116, 148, 148, 172, 172, 192, 192, 197, 197, 200, 200, 225, 225, 241, 241, 256, 256, 313, 313, 393, 393, 399, 399, 438, 438], "q = (1/2, 1/2, 0)": [41, 43, 62, 63, 75, 86, 102, 105, 121, 137, 155, 156, 167, 167, 170, 180, 186, 192, 196, 201, 208, 225, 227, 227, 234, 242, 245, 265, 271, 311, 375, 376, 404, 412, 427, 441], "q = (1/2, 1/2, 1/2)": [42, 42, 62, 62, 80, 80, 107, 107, 140, 140, 148, 148, 167, 167, 176, 176, 182, 182, 199, 199, 220, 220, 228, 228, 239, 239, 245, 245, 300, 300, 375, 375, 409, 409, 435, 435]}, "dispersion_cm-1": {"(ζ, 0, 0)": {"ζ = 0": [0, 0, 0, 52, 60, 62, 63, 78, 88, 102, 108, 153, 154, 162, 173, 178, 183, 189, 193, 201, 205, 208, 219, 228, 238, 258, 266, 276, 277, 313, 384, 392, 401, 417, 429, 444], "ζ = 1/2*": [41, 43, 62, 64, 77, 83, 102, 106, 121, 137, 155, 156, 167, 169, 170, 181, 183, 194, 195, 202, 211, 222, 224, 230, 230, 242, 248, 265, 271, 311, 375, 376, 404, 412, 427, 441], "ζ = 1": [33, 44, 52, 54, 54, 60, 65, 80, 90, 96, 110, 139, 150, 154, 171, 173, 182, 188, 197, 197, 201, 206, 225, 226, 231, 248, 266, 270, 277, 312, 385, 393, 394, 420, 434, 437]}, "(0, ζ, 0)": {"ζ = 0": [0, 0, 0, 52, 60, 62, 63, 78, 88, 102, 127, 153, 158, 162, 168, 173, 178, 183, 198, 201, 205, 208, 218, 221, 228, 238, 266, 276, 283, 313, 384, 392, 393, 420, 429, 444], "ζ = 1/2*": [24, 33, 47, 52, 53, 60, 60, 74, 89, 107, 117, 146, 155, 158, 169, 173, 181, 185, 197, 199, 203, 209, 216, 222, 236, 240, 266, 277, 277, 313, 384, 393, 394, 420, 431, 441], "ζ = 1": [33, 44, 52, 54, 54, 60, 65, 80, 90, 96, 110, 139, 150, 154, 171, 173, 182, 188, 197, 197, 201, 206, 225, 226, 231, 248, 266, 270, 277, 312, 385, 393, 394, 420, 434, 437]}, "(0, 0, ζ)": {"ζ = 0": [0, 0, 0, 52, 60, 63, 67, 78, 88, 108, 108, 153, 154, 162, 168, 173, 183, 193, 194, 198, 201, 205, 219, 228, 228, 238, 258, 266, 313, 326, 384, 392, 393, 401, 444, 449], "ζ = 1/4*": [16, 22, 34, 49, 51, 61, 79, 82, 86, 108, 109, 144, 155, 162, 168, 172, 186, 192, 194, 195, 202, 205, 218, 222, 234, 238, 259, 265, 316, 325, 386, 393, 393, 398, 445, 449], "ζ = 1/2": [32, 32, 39, 39, 55, 55, 82, 82, 105, 105, 119, 119, 159, 159, 170, 170, 191, 191, 192, 192, 204, 204, 218, 218, 237, 237, 262, 262, 322, 322, 392, 392, 393, 393, 447, 447]}}, "density_of_states": {"bin_width_cm-1": 25, "percent_of_modes": [0, 6, 9, 4, 8, 5, 10, 10, 13, 10, 3, 2, 3, 0, 0, 7, 5, 6]}, "mean_frequency_cm-1": 205, "mean_frequency_by_element_cm-1": {"Li": 385, "Ra": 63, "Y": 148, "S": 212}, "debye_temperature_of_the_mean_frequency_K": 394, "widest_gap_cm-1": 49, "branch_groups": [{"branches": 30, "range_cm-1": [0, 326], "kinetic_energy_percent": {"S": 58, "Ra": 20, "Y": 20}}, {"branches": 4, "range_cm-1": [375, 420], "kinetic_energy_percent": {"Li": 89}}, {"branches": 2, "range_cm-1": [427, 449], "kinetic_energy_percent": {"Li": 91}}], "zero_point_energy_meV_per_atom": 38.2, "vibrational_free_energy_meV_per_atom": {"50 K": 37, "100 K": 34, "200 K": 16, "298 K": -11, "600 K": -137, "1000 K": -363}, "vibrational_entropy_J_per_K_mol_atoms": {"50 K": 3.8, "100 K": 10.6, "200 K": 22.5, "298 K": 31.1, "600 K": 47.7, "1000 K": 60.2}, "isochoric_heat_capacity_J_per_K_mol_atoms": {"50 K": 6.4, "100 K": 13.6, "200 K": 20.3, "298 K": 22.6, "600 K": 24.3, "1000 K": 24.7}, "isochoric_specific_heat_at_298_K_J_per_g_K": 0.324, "mean_on_site_force_constant_N_per_m": {"Li": 63, "Ra": 63, "Y": 135, "S": 92}, "rms_displacement_along_one_axis_at_298_K_Å": {"Li": 0.114, "Ra": 0.108, "Y": 0.085, "S": 0.093}, "rms_displacement_along_one_axis_at_0_K_Å": {"Li": 0.083, "Ra": 0.037, "Y": 0.039, "S": 0.053}, "rms_displacement_by_axis_at_298_K_Å": {"Li": {"a": 0.109, "b": 0.123, "c": 0.11}, "Ra": {"a": 0.09, "b": 0.098, "c": 0.131}, "Y": {"a": 0.08, "b": 0.097, "c": 0.076}, "S": {"a": 0.089, "b": 0.097, "c": 0.093}}}, "structure": {"cell": {"a": 4.132, "b": 13.813, "c": 10.338}, "sites": [["Li", "4c", 0, 0.4688, 0.25], ["Ra", "4c", 0, 0.7431, 0.25], ["Y", "4a", 0, 0, 0], ["S", "4c", 0, 0.0608, 0.25], ["S", "8f", 0, 0.3724, 0.0583]], "relaxed_in": "r²SCAN", "starting_structure": "a guess, made by putting other elements into another crystal's structure, with its cell estimated from like compounds, by learned potentials and a fit to DFT's volumes"}, "ground_state": {"method": "r²SCAN", "program": "dft", "energy_above_hull_meV_per_atom": 0, "magnetic_order": "none"}, "notes_on_the_results": {"notes": ["The zone's boundary is listed only where a wave doubles the cell. The softest mode there has 66% of its kinetic energy on Ra, 18% on S and 15% on Y, and moves the atoms mostly along b. Ra moves furthest."]}, "run_times": {"this_property": ["r²SCAN single point (12 atoms, 96 k-points): 31 s on 4 vCPUs (Intel Xeon).", "r²SCAN single point, 56 runs: from 11 s (12 atoms, 96 k-points) to 2.6 min (24 atoms, 48 k-points) on 16 vCPUs, summing to 36 min.", "r²SCAN DFPT permittivity and Born charges with their ground state (12 atoms, 81 k-points, 160-point k-mesh for the field's response in a reduced basis, 336-point k-mesh for the sum of the electric susceptibility): 8.0 min on 16 vCPUs (Intel Xeon).", "phonopy, phonon spectrum and thermal properties from given force constants (12 atoms): 6 s on 4 vCPUs (Intel Xeon).", "phonopy, phonon density of states from given force constants (12 atoms): 2 s on 4 vCPUs (Intel Xeon).", "phonopy, phonon dispersion from given force constants (12 atoms): 2 s on 4 vCPUs (Intel Xeon).", "Together these used 12 vCPU-hours."]}}